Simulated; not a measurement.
{"formula": "Ba5Pd2Bi", "space_group": "I4/mcm", "property": "orbital make-up of the electronic states", "method": {"name": "r²SCAN, with Löwdin's projections of the states", "program": "our DFT code", "known_error": "In our tests on 61 crystals, our DFT code and VASP agreed within 0.05 eV on a centre and 1 point on a share nine times in ten, but another choice of orbitals often changes a share by 10 to 60% of itself, and typically moves a centre by 0.1 eV, or by 0.3 for an early metal's d and 0.7 for a metal's p."}, "notes": ["Our DFT code projects the states on free atoms' orbitals, made orthogonal by Löwdin's method, and our own script averages over energy, so counts and shares are approximate.", "A shell's centre is the mean energy of the middle 80% of its filled states, over all its element's atoms, and its marks are the means around their 10% and 90% points. Its count includes its share of the bonds, so a formally empty shell has one too.", "Energies are from the Fermi level, and states are counted down to −12 eV, or −17 for Ba 5p, Bi 6s and Bi 6p. A shell may have gaps between its marks, so its centre is a mean and needn't be a level. Weight in a distant band can pull a mark far out, and the centre too.", "Densities of states are of both spins, and are converged to about 5%, except beside narrow peaks and in dips. Those at the Fermi level are averaged over about 0.1 eV, so beside a steep edge they take in its tail.", "The rest of the states lies in shells that aren't named, such as most elements' outer s, or in no orbital, as between the atoms. Most metals' empty p shells aren't projected on, so their neighbours' counts and shares take in part of that weight.", "The empty d shell of Ba is projected on for the shares, and not for the counts.", "The d shell of Ba is wide enough to take in part of the neighbours' states, so its weight at the Fermi level can be too high.", "These states are calculated without spin–orbit coupling, which would split Ba 5p and Bi 6p."], "caution": "The crystal's structure or ground state is in some doubt; see the notes after the results.", "values": {"filled_shells": {"Ba 5p": {"electrons_per_atom": 6.0, "centre_eV": -14.45, "lower_mark_eV": -14.9, "upper_mark_eV": -14.2}, "Pd 4d": {"electrons_per_atom": 9.7, "centre_eV": -2.75, "lower_mark_eV": -3.1, "upper_mark_eV": -2.3}, "Bi 6s": {"electrons_per_atom": 1.9, "centre_eV": -10.58, "lower_mark_eV": -10.7, "upper_mark_eV": -10.2}, "Bi 6p": {"electrons_per_atom": 4.9, "centre_eV": -2.12, "lower_mark_eV": -2.9, "upper_mark_eV": -1.5}}, "states_at_the_fermi_level_per_eV_per_atom": 0.85, "mean_states_per_eV_per_atom_in_ranges_from_the_fermi_level": {"−1.5 to 0 eV": 0.32, "−0.3 to 0 eV": 0.77, "0 to 0.3 eV": 0.78, "0 to 1.5 eV": 1.2}, "shares_at_the_fermi_level_percent": {"Ba 5d": 67, "Bi 6p": 5, "Pd 4d": 4, "the rest": 24}, "states_at_the_fermi_level_per_eV_per_atom_of_its_element": {"Ba 5d": 0.91, "Pd 4d": 0.12, "Bi 6s": 0.026, "Bi 6p": 0.33}}, "structure": {"cell": {"a": 8.846, "c": 15.628}, "sites": [["Ba", "4c", 0, 0, 0], ["Ba", "16l", 0.1651, 0.6651, 0.1362], ["Pd", "8h", 0.3756, 0.8756, 0], ["Bi", "4a", 0, 0, 0.25]], "relaxed_in": "r²SCAN", "starting_structure": "a guess, made by putting other elements into another crystal's structure, and relaxing or resizing it with learned potentials"}, "ground_state": {"method": "r²SCAN", "program": "our DFT code", "energy_above_hull_meV_per_atom": 37, "magnetic_order": "ferromagnetic", "kind_of_order_is_decided_in_this_method": false}, "notes_on_the_results": {"notes": ["Within 1.5 eV of the Fermi level the density of states, per eV and atom and averaged over about 0.1 eV, is highest (1.88) at +1.10 eV. Within 1.5 eV of the Fermi level it is lowest (0.032) at −0.95 eV.", "The remaining notes are on the crystal's structure and ground state.", "The magnetic order is undecided, since a rougher run with opposed spins, which are slight within the atomic spheres, ended near or below parallel spins and wasn't followed up. DFT often gives a metal weak moments that the real one lacks, so this one's may not be real."]}, "run_times": {"this_property": ["Our DFT code, r²SCAN single point with density of states, 2 runs (16 atoms, 5×5×5 k-mesh, 9×9×9 k-mesh for the density of states, spin-polarised): 76 s to 1.9 min each on 16 vCPUs (AMD EPYC).", "Of these, the runs added for the analysis of the shells (methods run: r²SCAN) used 20 vCPU-minutes.", "Of these, the runs added for the analysis of the Fermi level (methods run: r²SCAN) used 30 vCPU-minutes.", "A calculation may also rest on runs that weren't added for it."]}}